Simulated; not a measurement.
{"property": "how strain changes a point defect's energies", "host": "crystalline InGaZnO4 with Ga and Zn ordered", "formula": "InGaZnO4", "defect": "Hg on a site of Ga", "symbol": "Hg_Ga", "method": "Plane-wave PAW DFT, in a supercell of 168 sites with one k-point away from Γ, Gaussian smearing of 0.01 eV and no symmetry, at 0 K and without vibrations, dispersion or spin–orbit coupling. Each charge starts from its own lowest site, structure and spin, which a search of many sites, rebonded shapes and random moves had found in r²SCAN and HSE06, without strain. HSE06 relaxed the atoms to 0.005 eV/Å without strain, and to 0.01 at each strain of the series. DD-r²SCAN and r²SCAN each moved the atoms again, without strain. Each method has its own lattice and elastic constants, and its cutoff's middle is 510 eV in HSE06, 570 eV in DD-r²SCAN and 570 eV in r²SCAN. DD-r²SCAN is a dielectric-dependent global hybrid on r²SCAN, whose 24.7% of exact exchange is the inverse of r²SCAN's optical permittivity. Each relaxed cell was searched for lower electronic states, with an open shell's net spin held. A strained one starts from the unstrained structure and magnetic order, so another form may come lower under strain. Dipoles come from the stress less the perfect supercell's, averaged over the defect's own symmetry. Charged formation energies have Kumagai and Oba's correction, with r²SCAN's static permittivity and its slope in the strain. Their dipoles take the band edge's own slope, in place of the program's estimated offset.", "known_error": "Against measurements, and as a share of their mean size, HSE06 missed the volumes of 12 dopants in Si, Ge, GaAs and diamond by 20% on average, the pressure shifts of 16 levels in Si, Ge, GaAs and InP by 19%, and the traceless dipoles of 6 defects in Si and diamond by 26%, with every clear sign right. Most of those levels' shifts are largely the band's own. No other host was checked, and so no oxide or nitride.", "definitions": "Strain and stress are positive in tension. The conventional cell's a lies along x and its b in the plane of x and y, and tensors are listed as xx, yy, zz, yz, xz and xy. The elastic dipole is minus the formation energy's slope in the strain, with the atoms' chemical potentials fixed. The relaxation volume is that energy's slope in the pressure, where 1 Å³ is 6.24 meV/GPa. It's the crystal's change of volume at a fixed number of sites. An atom's listed neighbours are only its nearest, and may leave out bonds that are over about a tenth longer. A charged defect's values depend on where its electrons go, and have the Fermi level tied to the valence band's top unless they name the conduction band. Where a strain splits either edge, dipoles and slopes take its mean, while the series takes the highest valence state and the lowest conduction one. Under biaxial strain the crystal is a film on the named plane with a free face, and under uniaxial stress a bar along the named direction with free sides, both by linear elasticity. The values hold only for the printed form and its copies under the host's symmetry. Any form on an unlike site or along an unlike bond wasn't strained, though it can lie close in energy and have slopes of the other sign.", "notes": ["All the methods share a supercell and k-point that needn't have the host's symmetry. Where an unpaired electron has nearly equal orbitals to choose from, that can pick one or turn the dipole."], "host_crystal": {"space_group": "P2/m", "a_b_c_Å": {"HSE06": [5.751, 3.292, 8.862], "DD-r²SCAN": [5.718, 3.272, 8.774], "r²SCAN": [5.758, 3.296, 8.828]}, "β_in_HSE06_degrees": 103.1, "volume_per_atom_Å3": {"HSE06": 11.67, "DD-r²SCAN": 11.42, "r²SCAN": 11.65}, "bulk_modulus_GPa": {"HSE06": 171, "DD-r²SCAN": 189, "r²SCAN": 176}, "elastic_constants_in_HSE06_GPa": {"C11": 278, "C12": 146, "C13": 133, "C15": 8, "C22": 283, "C23": 132, "C25": -10, "C33": 206, "C35": 2, "C44": 73, "C46": -11, "C55": 71, "C66": 66}, "band_gap_eV": {"HSE06": 3.03, "DD-r²SCAN": 4.2, "r²SCAN": 1.79}, "gap_under_pressure_meV_per_GPa": {"HSE06": 23.1, "DD-r²SCAN": 23.0, "r²SCAN": 19.7}, "dipole_to_add_per_unit_charge_for_the_conduction_band_in_HSE06_eV": [6.1, 8.3, 1.0, 0.0, 0.0, 0.0]}, "states": [{"charge": 1, "net_spin_μB": 0, "structure_in_HSE06": {"point_group_within_0.1_Å": "m", "in_words": "One Hg has 5 O at 1.98 to 2.14 Å, and lies on a site of Ga, which in the perfect crystal has 5 neighbours at a mean 1.95 Å.", "nearest_atoms_Å": ["Hg 0.00 0.00 0.00", "O -0.01 0.00 1.98", "O -0.05 0.00 -2.02", "O -2.10 0.01 -0.35", "O 1.03 1.86 -0.25", "O 1.04 -1.85 -0.24"]}, "Bader_charges_and_volumes_in_HSE06": "Hg +1.42 e and 16.0 Å³; the perfect host's Ga +1.99 e and 8.0 Å³; the perfect host's In +1.98 e and 11.6 Å³; the perfect host's O -1.33 e and 13.1 Å³; the perfect host's Zn +1.35 e and 9.8 Å³", "elastic_dipole_eV": {"HSE06": [13.6, 12.4, 11.5, 0.0, 0.4, 0.0], "DD-r²SCAN": [14.4, 13.1, 12.2, 0.0, 0.3, 0.0], "r²SCAN": [13.6, 13.1, 12.8, 0.0, 0.4, 0.0]}, "relaxation_volume_Å3": {"HSE06": 11.4, "DD-r²SCAN": 11.0, "r²SCAN": 11.9}, "relaxation_volume_with_the_Fermi_level_at_the_conduction_band_Å3": {"HSE06": 15.1, "DD-r²SCAN": 14.7, "r²SCAN": 15.1}, "slopes_of_the_formation_energy": {"meV_per_%_of_biaxial_strain": {"(0 0 1)": {"HSE06": -112, "DD-r²SCAN": -125, "r²SCAN": -110}}, "meV_per_%_of_strain_under_uniaxial_stress": {"[1 0 0]": {"HSE06": -46, "DD-r²SCAN": -49, "r²SCAN": -38}}}}, {"charge": 0, "net_spin_μB": 1, "structure_in_HSE06": {"point_group_within_0.04_Å": "m", "in_words": "One Hg has 5 O at 2.08 to 2.20 Å, and lies on a site of Ga, which in the perfect crystal has 5 neighbours at a mean 1.95 Å. The host's other largest moves are O by 0.34 Å, O by 0.33 Å and O by 0.33 Å. The largest moments, in μB, are 0.24 on O, 0.20 on Hg, 0.14 on O and 0.12 on O.", "nearest_atoms_Å": ["Hg 0.00 0.00 0.00", "O -0.01 0.01 2.08", "O -0.06 0.00 -2.17", "O -2.15 0.01 -0.44", "O 1.05 1.90 -0.32", "O 1.06 -1.90 -0.32"]}, "Bader_charges_and_volumes_in_HSE06": "Hg +1.23 e and 17.3 Å³", "elastic_dipole_eV": {"HSE06": [12.9, 14.4, 10.8, 0.0, 0.8, 0.0], "DD-r²SCAN": [13.7, 15.2, 11.6, 0.0, 0.8, 0.0], "r²SCAN": [12.8, 14.5, 11.5, 0.0, 0.8, 0.0]}, "relaxation_volume_Å3": {"HSE06": 11.4, "DD-r²SCAN": 11.1, "r²SCAN": 11.6}, "slopes_of_the_formation_energy": {"meV_per_%_of_biaxial_strain": {"(0 0 1)": {"HSE06": -134, "DD-r²SCAN": -148, "r²SCAN": -132}}, "meV_per_%_of_strain_under_uniaxial_stress": {"[1 0 0]": {"HSE06": -35, "DD-r²SCAN": -36, "r²SCAN": -30}}}}, {"charge": -1, "net_spin_μB": 0, "structure_in_HSE06": {"point_group_within_0.1_Å": "m", "in_words": "One Hg has 4 O at 2.17 to 2.25 Å and 1 O at 2.42 Å, and lies on a site of Ga, which in the perfect crystal has 5 neighbours at a mean 1.95 Å. The host's other largest moves are O by 0.38 Å, O by 0.37 Å and O by 0.36 Å.", "nearest_atoms_Å": ["Hg 0.00 0.00 0.00", "O 0.00 0.01 2.17", "O -2.17 0.00 -0.56", "O 1.06 1.93 -0.42", "O 1.06 -1.93 -0.43", "O -0.06 0.00 -2.42"]}, "Bader_charges_and_volumes_in_HSE06": "Hg +1.06 e and 18.5 Å³", "elastic_dipole_eV": {"HSE06": [13.3, 17.3, 12.3, 0.0, 1.3, 0.0], "DD-r²SCAN": [14.0, 18.3, 13.0, 0.0, 1.4, 0.0], "r²SCAN": [12.9, 16.8, 11.8, 0.0, 1.5, 0.0]}, "relaxation_volume_Å3": {"HSE06": 12.8, "DD-r²SCAN": 12.4, "r²SCAN": 12.2}, "relaxation_volume_with_the_Fermi_level_at_the_conduction_band_Å3": {"HSE06": 9.1, "DD-r²SCAN": 8.7, "r²SCAN": 9.1}, "slopes_of_the_formation_energy": {"meV_per_%_of_biaxial_strain": {"(0 0 1)": {"HSE06": -149, "DD-r²SCAN": -164, "r²SCAN": -153}}, "meV_per_%_of_strain_under_uniaxial_stress": {"[1 0 0]": {"HSE06": -22, "DD-r²SCAN": -23, "r²SCAN": -21}}}}], "levels": [{"transition": "(+1/0)", "notes": ["In r²SCAN it lies outside the gap."], "above_the_valence_band_eV": {"HSE06": 0.41, "DD-r²SCAN": 0.8, "r²SCAN": -0.13}, "growth_of_its_distance_from_the_valence_band_meV_per_GPa": {"HSE06": 0, "DD-r²SCAN": 0, "r²SCAN": -2}, "growth_of_its_distance_from_the_conduction_band_meV_per_GPa": {"HSE06": 23, "DD-r²SCAN": 23, "r²SCAN": 22}}, {"transition": "(0/-1)", "above_the_valence_band_eV": {"HSE06": 1.2, "DD-r²SCAN": 1.68, "r²SCAN": 0.57}, "growth_of_its_distance_from_the_valence_band_meV_per_GPa": {"HSE06": 9, "DD-r²SCAN": 8, "r²SCAN": 4}, "growth_of_its_distance_from_the_conduction_band_meV_per_GPa": {"HSE06": 14, "DD-r²SCAN": 15, "r²SCAN": 16}}], "agreement_of_the_methods": "Each of the defect's volumes and slopes has 3 methods. Of the 14 that aren't close to zero, they agree on every sign, and their range is a median 8% of the largest size. They agree on the order of the charges' volumes.", "series_in_HSE06": {"hydrostatic_pressure": {"volume_change_%": [-1.5, 0.0, 1.5], "pressure_GPa": [2.68, 0.0, -2.45], "band_gap_eV": [3.092, 3.032, 2.974], "charge_+1": {"change_in_formation_energy_meV": [185, 0, -180], "the_same_at_the_conduction_band_meV": [245, 0, -239], "mean_distance_from_Hg_to_its_5_nearest_O_Å": [2.073, 2.083, 2.092]}, "charge_0": {"change_in_formation_energy_meV": [185, 0, -181], "mean_distance_from_Hg_to_its_5_nearest_O_Å": [2.157, 2.169, 2.181]}, "charge_-1": {"change_in_formation_energy_meV": [206, 0, -203], "mean_distance_from_Hg_to_its_5_nearest_O_Å": [2.25, 2.262, 2.274]}, "(+1/0)_above_the_valence_band_eV": [0.413, 0.413, 0.413], "(0/-1)_above_the_valence_band_eV": [1.218, 1.197, 1.174]}, "biaxial_strain_on_(0 0 1)": {"strain_%": [-2.0, -1.0, 0.0, 1.0, 2.0], "stress_GPa": [-5.47, -2.64, 0.0, 2.47, 4.77], "volume_change_per_unit_strain": 0.71, "band_gap_eV": [3.303, 3.166, 3.032, 2.904, 2.783], "rise_of_the_valence_top_beyond_its_mean_slope_meV": [0, 0, 0, -1, -5], "charge_+1": {"change_in_formation_energy_meV": [261, 122, 0, -106, -197], "the_same_at_the_conduction_band_meV": [532, 255, 0, -234, -447], "mean_distance_from_Hg_to_its_5_nearest_O_Å": [2.077, 2.08, 2.083, 2.085, 2.088]}, "charge_0": {"change_in_formation_energy_meV": [301, 142, 0, -127, -239], "mean_distance_from_Hg_to_its_5_nearest_O_Å": [2.166, 2.167, 2.169, 2.171, 2.174]}, "charge_-1": {"change_in_formation_energy_meV": [318, 155, 0, -148, -291], "mean_distance_from_Hg_to_its_5_nearest_O_Å": [2.265, 2.263, 2.262, 2.263, 2.265]}, "(+1/0)_above_the_valence_band_eV": [0.453, 0.434, 0.413, 0.392, 0.371], "(0/-1)_above_the_valence_band_eV": [1.213, 1.209, 1.197, 1.175, 1.145]}, "uniaxial_stress_along_[1 0 0]": {"strain_%": [-1.0, 0.0, 1.0], "stress_GPa": [-1.73, 0.0, 1.7], "volume_change_per_unit_strain": 0.24, "band_gap_eV": [3.063, 3.032, 3.002], "charge_+1": {"change_in_formation_energy_meV": [45, 0, -48], "the_same_at_the_conduction_band_meV": [75, 0, -78], "mean_distance_from_Hg_to_its_5_nearest_O_Å": [2.082, 2.083, 2.083]}, "charge_0": {"change_in_formation_energy_meV": [34, 0, -35], "mean_distance_from_Hg_to_its_5_nearest_O_Å": [2.169, 2.169, 2.169]}, "charge_-1": {"change_in_formation_energy_meV": [22, 0, -23], "mean_distance_from_Hg_to_its_5_nearest_O_Å": [2.262, 2.262, 2.262]}, "(+1/0)_above_the_valence_band_eV": [0.402, 0.413, 0.425], "(0/-1)_above_the_valence_band_eV": [1.185, 1.197, 1.209]}}, "run_times": ["HSE06 relaxation and search for lower states of the perfect supercell, in the DFT code (168 atoms): 39 s on one H100.", "HSE06 relaxation and search for lower states, in the DFT code, 3 runs (168 atoms): 31 to 48 s each on one H200.", "HSE06 relaxations and searches for lower states under strain of the perfect supercell, in the DFT code, 3 runs (168 atoms): 62 to 110 s each on one H200.", "HSE06 relaxations and searches for lower states under strain, in the DFT code, 3 runs (168 atoms): 206 to 308 s each on one H200.", "DD-r²SCAN relaxation and search for lower states of the perfect supercell, in the DFT code (168 atoms): 48 s on one H200.", "DD-r²SCAN relaxation and search for lower states, in the DFT code, 3 runs (168 atoms): 46 to 81 s each on one H200.", "r²SCAN relaxation and search for lower states of the perfect supercell, in the DFT code (168 atoms): 88 s on 16 vCPUs (AMD EPYC).", "r²SCAN relaxation and search for lower states, in the DFT code, 3 runs (168 atoms): 128 to 384 s each on 16 vCPUs (AMD EPYC)."]}